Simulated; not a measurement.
{"series": "Paramagnetic pairs with an interstitial F in bixbyite In₂O₃, at the charge +1", "what_changes": "its partner (a small v is a vacancy)", "about": "These values are gathered from the members' own records, and the series may have further members that aren't given here. A pair of members is compared in the methods that have both. The methods disagree on it if two put it in opposite orders, each by more than any stated margin, and it's otherwise too close to tell if one is within that margin. Signs are counted likewise. A percentage is null where the mean size is within the margin. Agreement between methods doesn't show that they're right.", "quantities": [{"quantity": "the principal hyperfine coupling of ¹¹⁵In, for the shell and along the axis where it's largest in HSE06, in MHz", "methods_and_checks": ["These are calculated by DFT in VASP, in HSE06, a dielectric-dependent PBE0, r²SCAN and PBEsol, all at HSE06's static structure, with no spin–orbit coupling. Even in the hybrids, a small isotropic part can be off by tens of per cent or more for that reason, as each record's tests on radicals show. Each cell has one k-point. For the same spin density a coupling goes as 1/S. Against measured couplings, HSE06's median error in size was 7% for nuclei other than transition-metal guests' own, which passed our check, and 39% for those, which missed it: d³ and d⁵ ions were too small, and the d⁷ and d⁸ ions of Co, Ni and Cu too large."], "members": [{"member": "F_O, S = 1/2"}, {"member": "Ge_In, S = 1/2", "note": "on site 1 of In's 2 kinds (6 O at a mean 2.18 Å in the crystal); perhaps not the lowest state", "HSE06": -40.8, "DD-PBE0": -40.3, "r²SCAN": -53.7, "PBEsol": -52.5}, {"member": "H_i, S = 1/2", "HSE06": -299.0, "DD-PBE0": -289.0, "r²SCAN": -236.0, "PBEsol": -153.0}, {"member": "Hf_In, S = 1/2", "note": "on site 2 of In's 2 kinds (6 O at a mean 2.19 Å in the crystal); perhaps not the lowest state", "HSE06": -94.5, "DD-PBE0": -93.2, "r²SCAN": -96.7, "PBEsol": -92.8}, {"member": "Mo_In, S = 1/2", "note": "on site 2 of In's 2 kinds (6 O at a mean 2.19 Å in the crystal). In PBEsol this coupling differs between the one k-point and a mesh by 19% of the larger.", "HSE06": 148.0, "DD-PBE0": 151.0, "r²SCAN": 194.0, "PBEsol": 299.0}, {"member": "Zr_In, S = 1/2", "note": "on site 2 of In's 2 kinds (6 O at a mean 2.19 Å in the crystal); a small coupling of Zr is rough; perhaps not the lowest state", "HSE06": -100.0, "DD-PBE0": -98.6, "r²SCAN": -103.0, "PBEsol": -99.6}]}, {"quantity": "the principal hyperfine coupling of ¹⁷O, for the shell and along the axis where it's largest in HSE06, in MHz", "methods_and_checks": ["These are calculated by DFT in VASP, in HSE06, a dielectric-dependent PBE0, r²SCAN and PBEsol, all at HSE06's static structure, with no spin–orbit coupling. Even in the hybrids, a small isotropic part can be off by tens of per cent or more for that reason, as each record's tests on radicals show. Each cell has one k-point. For the same spin density a coupling goes as 1/S. Against measured couplings, HSE06's median error in size was 7% for nuclei other than transition-metal guests' own, which passed our check, and 39% for those, which missed it: d³ and d⁵ ions were too small, and the d⁷ and d⁸ ions of Co, Ni and Cu too large."], "members": [{"member": "F_O, S = 1/2"}, {"member": "Ge_In, S = 1/2", "note": "on site 1 of In's 2 kinds (6 O at a mean 2.18 Å in the crystal); perhaps not the lowest state", "HSE06": -301.0, "DD-PBE0": -298.0, "r²SCAN": -326.0, "PBEsol": -218.0}, {"member": "H_i, S = 1/2", "HSE06": -174.0, "DD-PBE0": -171.0, "r²SCAN": -168.0, "PBEsol": -113.0}, {"member": "Hf_In, S = 1/2", "note": "on site 2 of In's 2 kinds (6 O at a mean 2.19 Å in the crystal); perhaps not the lowest state", "HSE06": -309.0, "DD-PBE0": -306.0, "r²SCAN": -334.0, "PBEsol": -222.0}, {"member": "Mo_In, S = 1/2", "note": "on site 2 of In's 2 kinds (6 O at a mean 2.19 Å in the crystal)", "HSE06": -16.6, "DD-PBE0": -16.5, "r²SCAN": -19.9, "PBEsol": -13.7}, {"member": "Zr_In, S = 1/2", "note": "on site 2 of In's 2 kinds (6 O at a mean 2.19 Å in the crystal); a small coupling of Zr is rough; perhaps not the lowest state", "DD-PBE0": -304.0, "r²SCAN": -332.0, "PBEsol": -220.0}]}]}